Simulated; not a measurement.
{"formula": "CsPmCdSe3", "space_group": "Cmcm", "property": "Bader charges", "method": {"name": "r²SCAN+rVV10, with Bader's analysis of the density", "program": "our DFT code", "known_error": "In our tests on ten compounds of lanthanides with 4f in the core, our DFT code's charge on the lanthanide was 0.03 to 0.08 e higher than VASP's, and no other element's differed by more."}, "notes": ["A Bader charge is not an oxidation state: in a salt it's usually smaller, and in an alloy it also counts how the atoms share the space.", "Our own script averages the atoms' charges, and gives any maximum of the density on a bond between two like atoms of a non-metal or metalloid to those atoms.", "The remaining notes are on the crystal's structure and ground state.", "Pm is calculated as trivalent, with its 4f electrons held in the core, so their moment and levels are left out. Its PAW file is pslibrary's, regenerated with an added f projector that was set by agreement with VASP.", "The gap in r²SCAN+rVV10 is usually too narrow, but the 4f levels that are left out, above all Pr's and Tb's, can really lie inside a wide gap, and make the real one narrower still."], "values": {"mean_charges_e": {"Cs": 0.81, "Pm": 1.88, "Cd": 0.65, "Se": -1.11}, "mean_basin_volumes_Å3": {"Cs": 38.3, "Pm": 19.2, "Cd": 20.3, "Se": 38.2}}, "structure": {"cell": {"a": 4.326, "b": 15.783, "c": 11.281}, "sites": [["Cs", "4c", 0, 0.2573, 0.25], ["Pm", "4a", 0, 0, 0], ["Cd", "4c", 0, 0.5416, 0.25], ["Se", "4c", 0, 0.9397, 0.25], ["Se", "8f", 0, 0.3765, 0.5497]], "relaxed_in": "r²SCAN+rVV10", "starting_structure": "a guess, made by putting other elements into another crystal's structure, and relaxing or resizing it with learned potentials"}, "ground_state": {"method": "r²SCAN+rVV10", "program": "our DFT code", "energy_above_hull_meV_per_atom": 0, "magnetic_order_without_4f_moments": "none"}, "run_times": {"this_property": ["Our DFT code, r²SCAN+rVV10 single point with Bader charges (12 atoms, 120 k-points): 38 s on 4 vCPUs (Intel Xeon)."]}}